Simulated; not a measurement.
{"formula": "La3Pd2ZnIn3", "space_group": "P-62m", "property": "Bader charges", "method": {"name": "r²SCAN, with Bader's analysis of the density", "program": "our DFT code", "known_error": "In our tests on over 100 crystals, our DFT code's and VASP's mean charges of an element differed by 0.01 e in the median, and by about 0.3 e at most, in perchlorates, where our DFT code's match a calculation with all the electrons."}, "notes": ["A Bader charge is not an oxidation state: in a salt it's usually smaller, and in an alloy it also counts how the atoms share the space.", "Our own script averages the atoms' charges, and gives any maximum of the density on a bond between two like atoms of a non-metal or metalloid to those atoms.", "Electrons between the atoms, as in an electride, count as an atom's unless the density has a maximum there."], "structure": {"cell": {"a": 7.754, "c": 4.208}, "sites": [["La", "3f", 0.4183, 0, 0], ["Pd", "2d", "1/3", "2/3", 0.5], ["Zn", "1a", 0, 0, 0], ["In", "3g", 0.7562, 0, 0.5]], "relaxed_in": "r²SCAN", "starting_structure": "a guess, made by putting other elements into another crystal's structure, and relaxing or resizing it with learned potentials"}, "values": {"mean_charges_e": {"La": 1.42, "Pd": -1.28, "Zn": -0.53, "In": -0.39}, "mean_basin_volumes_Å3": {"La": 23.1, "Pd": 26.2, "Zn": 19.4, "In": 26.0}}, "ground_state": {"method": "r²SCAN", "program": "our DFT code", "energy_above_hull_meV_per_atom": 4, "magnetic_order": "none"}, "run_times": {"this_property": ["Our DFT code, r²SCAN single point with Bader charges (9 atoms, 588 k-points): 53 s on 4 vCPUs (AMD EPYC)."]}}